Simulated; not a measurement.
{"capacitor": "A film of wurtzite Al₀.₆₇Sc₀.₃₃N (0001), 8 cation planes thick, at the polar bulk's lattice, between B-ended TiB₂(0001) electrodes", "model": "It's a periodic stack at 0 K, which starts as one domain with abrupt, coherent interfaces, though the search may move their outermost anions. One slab of the electrode joins the film's top to the next image's bottom, which shorts the capacitor. The cell's area is 27.6 Å², each plane has 3 of the film's cations, and the electrodes are strained onto it. The alloy is one ordered arrangement, with the same composition in every layer, and its rarer cations in zigzag chains of neighbours across the film, so its gap can differ from a random alloy's. Unless a change is named, the film starts stoichiometric, in whole bilayers. Polarisation is counted from the flat, layered form's, so it points to the metal-polar face.", "method": "Plane-wave PAW DFT in VASP 6.6.1 at 520 eV, with 6 irreducible k-points, Gaussian smearing of 0.15 eV and no spin. For each face the learned potential PET-MAD proposed structures, from a basin-hopping search of the registry and the outermost atoms' places, at one orientation of the electrode. Where it found several low ones, they were ranked by three DFT steps each, in a film of 6 cation planes whose middle was held as in the bulk. The whole stack's atoms and its third cell vector were then relaxed in r²SCAN+rVV10, with PET-MAD proposing the steps. Every other method is a single point on that structure. A barrier is the distance from the Fermi level to the film's band edge, extrapolated to its outermost cations along the straight line of the electrostatic potential at its middle's atoms, whose slope is the field. In a polar (001) fluorite that line is fitted with a tail from each face, which falls to 31% a plane, so its field is the one that the middle would have without the faces' distortions. r²SCAN+rVV10's edges are those of a crystal that repeats the film's middle, on a Γ-centred mesh and without spin–orbit coupling. Each other method's edges are those, moved by its difference from r²SCAN+rVV10 in the bulk. r²SCAN+rVV10, PBEsol, LDA and RPBE, whose gaps are too small, are each self-consistent in the whole stack, as is TASK, whose gap is wider. The values with HSE06's edges keep r²SCAN+rVV10's potential and Fermi level in the stack. Here HSE06 is also self-consistent in the whole stack, electrode included, on a coarser mesh of 2 irreducible k-points. Its difference from r²SCAN+rVV10 on that mesh is added to r²SCAN+rVV10's values on the usual one. A hybrid isn't reliable in metals, so neither HSE06 value is a reference for the other. As a second code, Quantum ESPRESSO 7.5 repeats PBEsol on the same structure and k-points, with PseudoDojo's norm-conserving pseudopotentials at 84 Ry.", "known_errors": "These ideal interfaces miss our marks against measured ones, which are rough, oxidised and full of defects. Our 52 barriers with HSE06's edges are a mean of 0.6 eV (28%) off, counting three that we couldn't calculate as wholly wrong, and their changes between electrodes 0.47 eV (94%), with 71% of signs right. In GaN the Fermi level always came out too near the valence band, by up to 1.2 eV. In our own tests, HSE06 in the whole stack differed from its edges alone by a mean of 0.15 eV, and by up to 0.7 (25%). An electrode twice as thick moved two stacks' barriers by up to 0.07 eV (3%), and Quantum ESPRESSO matched VASP's PBEsol barriers to a mean of 0.01 eV (under 1%). Faces of nearly the same energy can have very different barriers, and the search can miss a lower one. Between HfO₂, Hf₀.₅Zr₀.₅O₂ and ZrO₂ on one electrode, beyond the usual shift between those films, 30% of the barriers differed by over 0.25 eV (14% of their mean), and the worst by 2.5 eV, which can reverse the change on switching. So such a difference may come from the face that was found, and not from the film or electrode.", "numerical_checks": "The relaxation took 4 DFT points, and left a largest force of 0.020 eV/Å. A single point with spin ended with no moment over 0.05 µB. A finer k-mesh moves PBEsol's barriers by up to 0.003 eV (0.1% of its gap), and the voltage across the film from 1.302 to 1.305 V (by 0%).", "doubts": ["The electrode is strained by up to 6.8%."], "the_film's_bulk": {"lattice": "stress-free", "atoms_in_its_cell": 12, "that_cell's_r²SCAN+rVV10_edges_A": [5.636, 5.657, 4.96], "angles_deg": [90.0, 90.0, 119.9], "gaps_eV": {"r²SCAN+rVV10": 3.28, "PBEsol": 2.8, "LDA": 2.75, "RPBE": 2.94, "TASK": 3.93, "HSE06": 4.2}, "the_polar_phase's_r²SCAN+rVV10_polarisation_across_the_film_uC_per_cm2": 106.3, "its_PBEsol_optical_permittivity": 5.7}, "the_electrodes": {"crystal": "AlB₂-type TiB₂", "face": "B-ended TiB₂(0001)", "r²SCAN+rVV10_bulk_a_b_c_A": [3.023, 3.023, 3.215], "principal_strains_to_fit_the_film_percent": [-6.3, -6.8], "atomic_planes": 7, "atoms_in_its_first_plane": {"B": 8}}, "outcome_polarised_upwards": "It stays polar, with 108% of the bulk's polarisation across its middle.", "barriers_at_the_bottom_and_top_eV": {"HSE06's edges on r²SCAN+rVV10's line-up": {"for_electrons": [1.61, 3.05], "for_holes": [2.81, 1.37]}, "r²SCAN+rVV10": {"for_electrons": [1.27, 2.71], "for_holes": [2.24, 0.79]}, "PBEsol": {"for_electrons": [1.05, 2.35], "for_holes": [1.97, 0.66]}, "LDA": {"for_electrons": [1.02, 2.3], "for_holes": [1.95, 0.67]}, "RPBE": {"for_electrons": [1.15, 2.48], "for_holes": [2.01, 0.68]}, "TASK": {"for_electrons": [1.61, 3.24], "for_holes": [2.54, 0.91]}, "HSE06 in the whole stack": {"for_electrons": [1.65, 3.28], "for_holes": [2.77, 1.14]}, "PBEsol in Quantum ESPRESSO": {"for_electrons": [1.06, 2.37], "for_holes": [1.96, 0.65]}}, "upward_field_in_the_film_MV_per_cm": {"r²SCAN+rVV10": 8.2, "PBEsol": 7.4, "LDA": 7.3, "RPBE": 7.6, "TASK": 9.3, "HSE06 in the whole stack": 9.3, "PBEsol in Quantum ESPRESSO": 7.4}, "barriers_on_the_coarser_mesh_eV": {"r²SCAN+rVV10": {"for_electrons": [1.22, 2.76], "for_holes": [2.29, 0.75]}, "HSE06": {"for_electrons": [1.6, 3.32], "for_holes": [2.82, 1.09]}}, "notes_on_the_results": {"doubts": ["In this stack, the bottom electrode's plane 1, counted from the film, rearranged, with atoms 0.7 Å (rms) from its crystal's sites."]}, "run_times": ["search for an interface's structure with the learned potential PET-MAD, 2 runs (68 atoms): 305 to 339 s each on 32 vCPUs (AMD EPYC).", "first relaxation of a capacitor with the learned potential PET-MAD, 3 runs (80 to 92 atoms): 19 to 22 s each on 8 vCPUs (AMD EPYC, Intel Xeon).", "PBEsol single points of a capacitor, and of a crystal that repeats its film's middle, in Quantum ESPRESSO (92 atoms): 890 s on 32 vCPUs (AMD EPYC)."]}